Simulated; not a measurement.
{"formula": "Cs2Cu(CO3)2", "space_group": "Fdd2", "property": "magnetic ground state among collinear orders", "method": {"name": "r²SCAN", "program": "dft", "known_error": "On insulators without a U in our tests, it told rightly whether a magnet has a net moment or is an antiferromagnet in 124 of 135, missed measured ordered moments by 0.4 μB on average, and gave an order to 9 of 22 that really have none. Its competing phases and elements may have used any of our builds. Put on one zero, their energies agreed within 0.13 meV per atom in nine of ten, but about one magnetic run in fifty ended in another state."}, "notes": ["The moments are spins alone, and a site's is that within a sphere whose radius is about 0.4 of its atom's shortest bond.", "A label such as O2 counts that element's sites, in the structure's order."], "caution": "Some of these results are doubtful; see the notes after them.", "values": {"magnetic_order": "antiferromagnetic", "kind_of_order_is_decided_in_this_method": true, "net_moment_μB_per_formula_unit": 0.0, "site_moments_μB": {"Cu": [0.64, -0.64], "O2": [0.04, -0.04], "O3": [0.04, -0.04]}, "list_of_orders": [{"order": "the ground state's order (spins opposed in all of the Cu–Cu pairs at 5.70 Å and none at 7.05 Å)", "energy_meV_per_magnetic_atom": -12.3}, {"order": "spins opposed in 3/4 of the Cu–Cu pairs at 5.70 Å and half at 7.05 Å", "energy_meV_per_magnetic_atom": -9.4}, {"order": "spins opposed in half of the Cu–Cu pairs at 5.70 Å and all at 7.05 Å", "energy_meV_per_magnetic_atom": -6.4}, {"order": "spins opposed in half of the Cu–Cu pairs at 5.70 Å and none at 7.05 Å", "energy_meV_per_magnetic_atom": -6.4}, {"order": "parallel spins", "energy_meV_per_magnetic_atom": 0}]}, "structure": {"cell": {"a": 12.256, "b": 17.932, "c": 6.986}, "sites": [["Cs", "16b", 0.0813, 0.2006, 0], ["Cu", "8a", 0, 0, 0.3142], ["C", "16b", 0.0889, 0.1283, 0.4902], ["O", "16b", 0.065, 0.0992, 0.6485], ["O", "16b", 0.082, 0.0911, 0.3298], ["O", "16b", 0.1196, 0.1975, 0.4729]], "relaxed_in": "r²SCAN", "starting_structure": "a guess, made by putting other elements into another crystal's structure, and relaxing or resizing it with learned potentials"}, "ground_state": {"method": "r²SCAN", "program": "dft", "energy_above_hull_meV_per_atom": 0}, "notes_on_the_results": {"notes": ["By their coarse meshes of k-points, the list's energies can be several meV off.", "Spins are opposed in all of the Cu–Cu pairs at 5.70 Å and in none at 6.99 Å. The spins form alternating (010) layers, 4.5 Å apart.", "This is the lowest state found from seven collinear starts. The list's distances and energies, per Cu, are from rougher runs with fewer k-points, on the structure relaxed from parallel spins. With the full k-points, and relaxed only where that promised a gain, this state lies 12.3 meV per Cu below parallel spins. Relaxing this order promised next to no gain, so its structure is the one to which the parallel start relaxed. The list leaves out further states, from −3.2 up.", "Without a U, the gap in r²SCAN of a compound with moments on an open d shell can be several times too narrow."]}}